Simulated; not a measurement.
{"formula": "Ca6PtO8", "space_group": "Fm-3m", "property": "lattice thermal conductivity", "of": {"temperature_K": 600}, "method": {"name": "the phonons' Boltzmann equation with three-phonon, four-phonon and isotope scattering, and wave-like tunnelling between branches, on forces from r²SCAN", "program": "The DFT code, phono3py 4.13 and FourPhonon 1.3, with our own scripts for the force constants", "known_error": "In our test of r²SCAN near 300 K on 44 crystals that are bonded in three dimensions, it lay typically 13% above single crystals' measured values and 50% above polycrystals', and one in ten was off by a factor of 2."}, "notes": ["The crystal is taken as perfectly ordered, and any mixing of its elements on one kind of site, as in a solid solution, would usually lower the conductivity, and greatly if their masses differ widely.", "The conductivity is a mean over directions, for the perfect lattice as it is at 0 K, whether or not that survives to this temperature.", "The force constants were fitted to the forces in 42 randomly displaced supercells, with Born charges found by perturbation theory with r²SCAN.", "The strongest bonds set the cubic forces' share, which says little of a loosely held atom.", "The carriers' medians are weighted by the heat that each mode carries, and that of the free path needn't be the product of the other two. These medians follow whichever modes still carry the heat, so more scattering can raise them.", "Branches are counted from the lowest at each wavevector.", "The phonons' mesh has 729 wavevectors, and a listed mode's share of the heat is that of all its equivalent wavevectors together. The modes nearest Γ also stand for the longer waves that the mesh misses, so their shares, and those of the lowest frequencies, depend on the mesh.", "Tunnelling between branches is in the conductivity, and is left out of the shares of the heat and of the medians.", "The grains' walls are taken to scatter every phonon.", "An element's sites are numbered in the order in which the structure lists them.", "Wavevectors q are in the reciprocal axes of the conventional cell.", "The values leave out spin–orbit coupling.", "The remaining notes are on the crystal's structure and ground state.", "In our tests on compounds of Rh, Ir, Pd, Pt or Au with oxygen or a halogen, the gap in r²SCAN was typically 30 to 50% narrower than HSE06's, which may itself be too wide.", "With spin–orbit coupling a gap in r²SCAN is usually too narrow, so it needn't be nearer the real one than the gap without."], "structure": {"cell": {"a": 9.444}, "sites": [["Ca", "24d", 0, 0.25, 0.25], ["Pt", "4a", 0, 0, 0], ["O", "8c", 0.25, 0.25, 0.25], ["O", "24e", 0.2206, 0, 0]], "relaxed_in": "r²SCAN", "starting_structure": "a guess, made by putting other elements into another crystal's structure, and relaxing or resizing it with learned potentials"}, "values": {"conductivity_W_per_m_K": 5.7, "isotopically_pure_conductivity_W_per_m_K": 5.8, "conductivity_in_100_nm_grains_W_per_m_K": 4.0, "frequency_below_which_heat_is_carried_in_100_nm_grains_cm-1": {"50%": 96, "90%": 274}, "percent_of_heat_by_the_lowest_three_branches_in_100_nm_grains": 64, "lattice_thermal_diffusivity_mm2_per_s": 2.1, "isochoric_heat_capacity_MJ_per_m3_K": 2.79, "heat_carriers": {"median_free_path_nm": 29, "median_speed_km_per_s": 3.4, "median_lifetime_ps": 8.2, "percent_of_heat_capacity_that_carries_half_the_heat": 0.78}, "frequency_below_which_heat_is_carried_cm-1": {"50%": 72, "90%": 248}, "percent_of_heat_by_frequency_cm-1": {"0 to 50": 36, "50 to 100": 31, "100 to 150": 11, "150 to 200": 5, "200 to 250": 7, "250 to 300": 5, "over 300": 5}, "percent_of_heat_by_branch": {"1": 30, "2": 23, "3": 22, "4": 2, "5": 2, "6": 0, "7 to 45": 21}, "modes_that_carry_the_most_heat": [{"branch": 3, "at": "q = (1/9, 1/9, 1/9)", "equivalent_wavevectors": 8, "frequency_cm-1": 45, "speed_km_per_s": 6.3, "lifetime_ps": 32, "percent_of_heat": 9.6}, {"branch": 1, "at": "q = (2/9, 2/9, 0)", "equivalent_wavevectors": 12, "frequency_cm-1": 40, "speed_km_per_s": 3.6, "lifetime_ps": 50, "percent_of_heat": 5.6}, {"branch": 1, "at": "q = (2/9, 0, 0)", "equivalent_wavevectors": 6, "frequency_cm-1": 28, "speed_km_per_s": 3.5, "lifetime_ps": 85, "percent_of_heat": 5.5}, {"branch": 2, "at": "q = (2/9, 0, 0)", "equivalent_wavevectors": 6, "frequency_cm-1": 28, "speed_km_per_s": 3.5, "lifetime_ps": 85, "percent_of_heat": 5.5}, {"branch": 1, "at": "q = (4/9, 2/9, 0)", "equivalent_wavevectors": 24, "frequency_cm-1": 62, "speed_km_per_s": 3.4, "lifetime_ps": 20, "percent_of_heat": 3.3}, {"branch": 1, "at": "q = (1/3, 1/9, 1/9)", "equivalent_wavevectors": 24, "frequency_cm-1": 47, "speed_km_per_s": 3.4, "lifetime_ps": 16, "percent_of_heat": 2.9}, {"branch": 2, "at": "q = (1/3, 1/9, 1/9)", "equivalent_wavevectors": 24, "frequency_cm-1": 50, "speed_km_per_s": 3.8, "lifetime_ps": 12, "percent_of_heat": 2.8}, {"branch": 3, "at": "q = (2/9, 2/9, 0)", "equivalent_wavevectors": 12, "frequency_cm-1": 71, "speed_km_per_s": 5.6, "lifetime_ps": 8.3, "percent_of_heat": 2.3}], "heat_capacity_weighted_anharmonic_linewidth_percent_of_frequency": 3.2, "cubic_forces_at_classical_thermal_displacements_percent_of_harmonic": 25, "four_phonon_percent_of_heat_carrying_phonons_scattering": 8, "tunnelling_percent_of_conductivity": 10}, "ground_state": {"method": "r²SCAN", "program": "dft", "energy_above_hull_meV_per_atom": 0, "magnetic_order": "none"}, "notes_on_the_results": {"notes": ["The conductivity would be 9% higher without four-phonon scattering, and unchanged in the relaxation-time approximation.", "Our own correction for the longest sound waves, which phono3py's mesh samples poorly, gives 12% of the conductivity.", "Tunnelling isn't calculated again for the mean values without four-phonon scattering, with one isotope of each element and in grains, but is held at 0.56 W/(m K).", "By the fitted force constants, the lowest optical mode at Γ is 145 cm⁻¹, with 97% of its kinetic energy on Ca; and the lowest mode of the waves that double the cell, at L, is 91 cm⁻¹, moving the atoms mostly across the wavevector, with 59% of its kinetic energy on Pt, 22% on Ca and 18% on O (16% on O2).", "A separate calculation of its harmonic spectrum, by frozen waves, found no imaginary mode at its own wavevectors."]}, "run_times": {"this_property": ["Drawing of randomly displaced supercells: 2 s on 4 vCPUs (Intel Xeon).", "r²SCAN single point, 16 runs: from 17 s (45 atoms, 4 k-points) to 33 s (45 atoms, 2×2×2 k-mesh) on 4 vCPUs (AMD EPYC), summing to 6.7 min.", "r²SCAN single point, 30 runs: from 10 s (75 atoms, 4 k-points) to 30 s (75 atoms, 12 k-points) on 16 vCPUs, summing to 7.3 min.", "r²SCAN DFPT permittivity and Born charges with their ground state (15 atoms, 4×4×4 k-mesh, further k-points of its own for the field's response): 12 s on 16 vCPUs (AMD EPYC).", "phono3py and FourPhonon, phonon Boltzmann transport with three-phonon scattering and randomly sampled four-phonon processes, after a fit of force constants to given forces (15 atoms, 729 three-phonon q-points): 89 s on 16 vCPUs (Intel Xeon).", "Together these used 2.8 vCPU-hours."]}}